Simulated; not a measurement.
{"formula": "Sr12Zn6Al", "space_group": "Im-3", "property": "Bader charges", "method": {"name": "r²SCAN, with Bader's analysis of the density", "program": "our DFT code", "known_error": "In our tests on over 100 crystals, our DFT code's and VASP's mean charges of an element differed by 0.01 e in the median, and by about 0.3 e at most, in perchlorates, where our DFT code's match a calculation with all the electrons."}, "notes": ["A Bader charge is not an oxidation state: in a salt it's usually smaller, and in an alloy it also counts how the atoms share the space.", "Our own script averages the atoms' charges, and gives any maximum of the density on a bond between two like atoms of a non-metal or metalloid to those atoms.", "Electrons between the atoms, as in an electride, count as an atom's unless the density has a maximum there."], "caution": "The crystal's structure or ground state is in some doubt; see the notes after the results.", "structure": {"cell": {"a": 11.195}, "sites": [["Sr", "24g", 0, 0.1842, 0.2936], ["Zn", "12e", 0.1129, 0, 0.5], ["Al", "2a", 0, 0, 0]], "relaxed_in": "r²SCAN", "starting_structure": "a guess, made by putting other elements into a known structure and scaling its cell"}, "values": {"mean_charges_e": {"Sr": 1.11, "Zn": -1.57, "Al": -2.85}, "mean_basin_volumes_Å3": {"Sr": 27.7, "Zn": 44.7, "Al": 77.3}, "electrons_outside_the_atoms_per_formula_unit": 1.03}, "ground_state": {"method": "r²SCAN", "program": "our DFT code", "energy_above_hull_meV_per_atom": 35, "magnetic_order": "none", "kind_of_order_is_decided_in_this_method": false}, "notes_on_the_results": {"notes": ["The density has maxima away from the nuclei, whose 1.03 electrons per formula unit belong to no atom.", "The basins leave out 3% of the cell, where the density is under 0.001 electrons per bohr³ or belongs to no atom.", "The remaining notes are on the crystal's structure and ground state.", "No moments are counted, by the atomic spheres and the net moment, but the run that gives the ground state's energy is spin-polarised, which the real crystal may not be. Its spin density's absolute value adds up to 0.22 μB per atom. Other results here may be for a state without spin. A rougher run with a net moment of 2 μB held in the primitive cell lay 9.3 meV per atom lower, so a state with moments probably lies lower."]}, "run_times": {"this_property": ["Our DFT code, r²SCAN single point with Bader charges, 2 runs (19 atoms, 5×5×5 k-mesh, spin-polarised): 41 to 52 s each on 16 vCPUs (AMD EPYC)."]}}